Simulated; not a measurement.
{"property": "segregation of a dopant, solute or vacancy to a planar fault", "host": "Si", "host_structure": "diamond-cubic", "fault": "extrinsic stacking fault on (1 1 1)", "guest": "Al on a site of Si, at a charge of −1", "series": ["Guests on sites of Si at the extrinsic stacking fault on (1 1 1) in diamond-cubic Si"], "definition": "A segregation energy is that of the cell with the guest at a site, less that with it at the reference, 14.5 Å from the fault's middle. A negative one means that the fault binds the guest. The cell has a uniform background of opposite charge, and no free carriers. The record is for this charge alone, which needn't be the stable one.", "method": "r²SCAN in VASP 6.6.1, with plane waves and PAW, in a fixed periodic cell of 240 sites, in which the faults lie 31 Å apart and the guest 13.3 Å from its images. The learned potential PET-MAD, which knows no charge, relaxed 24 starts, with the guest or its neighbours pushed off each site. r²SCAN relaxed every atom, from each ideal site, shaken and without symmetry. It took the PAW files Si and Al, and our own optimiser moved the atoms. Any Bader charges are critic2's, on VASP's grid, and any moments are within the PAW spheres. The plane waves had a cutoff of 350 eV, with Gaussian smearing of 0.01 eV, and energies are taken to zero width. The k-mesh was 2×2×1, shifted off Γ. Each final structure was run with and without spin, unless it had closed shells and a gap of over 0.4 eV, and the lower state kept. HSE06 and PBEsol repeated the main sites as single points on r²SCAN's structures, at 350 and 350 eV. The structures were scaled by 0.999 for PBEsol, which brings the pure host to that functional's own volume. HSE06 began from r²SCAN's spin, at the one k-point (¼, ¼, ¼) and with a coarser grid for the orbitals, and its energies add r²SCAN's change from those to its own mesh and grid. There is no spin–orbit coupling, and no vibration or temperature. Neighbours are listed out to 2.87 Å, or to 1.22 times the nearest one's distance if that is more. The clean fault's and the perfect crystal's values are from smaller cells, with their own meshes and cutoffs. VASP's warning BRMIX is harmless where it comes from starting a charged cell with neutral atoms' densities.", "known_errors": "No segregation energy has been checked against a measurement. Wider or longer cells moved ten guests' energies by 0.003 eV (3%) on average, and at most by 0.019. A search with about three times the starts, and harder shakes, changed one of 32 cases drawn at random by over 0.01 eV: an interstitial H, by 0.08. None of those guests had a lone pair. Any checks and tests that are quoted were made in another program, our DFT code, on like cells. On 33 cases in semiconductors, the two programs' segregation energies differed on average by 0.005 eV (2%) in r²SCAN and 0.004 (2%) in HSE06, and at most by 0.04 of 1.5 eV.", "segregation_energy_on_the_site_nearest_the_fault's_middle_eV": {"r2SCAN": -0.024, "HSE06": -0.023, "PBEsol": -0.025}, "agreement": "The methods agree on the sign. They span 0.002, or 8% of their mean size.", "lowest_site_near_the_fault": {"height_ang": -4.34, "segregation_energy_eV": {"r2SCAN": -0.029, "HSE06": -0.03, "PBEsol": -0.027}}, "sites": [{"height_ang": -1.18, "segregation_energy_eV": {"r2SCAN": -0.024, "HSE06": -0.023, "PBEsol": -0.025}, "r2SCAN": {"without_the_guest": {"stacking": "cubic", "neighbours_ang": "4 Si at 2.355"}, "neighbours_ang": "4 Si at 2.414", "move_off_the_site_ang": 0.01, "bader_charge_e": 1.9, "gap_on_a_mesh_that_misses_the_band_edges_eV": 0.73}}, {"height_ang": -1.96, "segregation_energy_eV": {"r2SCAN": -0.026, "HSE06": -0.028, "PBEsol": -0.024}, "r2SCAN": {"without_the_guest": {"stacking": "hexagonal", "neighbours_ang": "3 Si at 2.356, 1 Si at 2.374"}, "neighbours_ang": "3 Si at 2.414, 1 Si at 2.433", "move_off_the_site_ang": 0.01, "bader_charge_e": 1.9, "gap_on_a_mesh_that_misses_the_band_edges_eV": 0.73}}, {"height_ang": -4.34, "segregation_energy_eV": {"r2SCAN": -0.029, "HSE06": -0.03, "PBEsol": -0.027}, "r2SCAN": {"without_the_guest": {"stacking": "hexagonal", "neighbours_ang": "3 Si at 2.357, 1 Si at 2.374"}, "neighbours_ang": "3 Si at 2.415, 1 Si at 2.434", "move_off_the_site_ang": 0.01, "bader_charge_e": 1.9, "gap_on_a_mesh_that_misses_the_band_edges_eV": 0.75}}, {"height_ang": -5.13, "segregation_energy_eV": {"r2SCAN": -0.019}, "r2SCAN": {"without_the_guest": {"stacking": "cubic", "neighbours_ang": "4 Si at 2.356"}, "neighbours_ang": "4 Si at 2.416", "move_off_the_site_ang": 0.0, "bader_charge_e": 1.9, "gap_on_a_mesh_that_misses_the_band_edges_eV": 0.75}}, {"height_ang": -13.76, "segregation_energy_eV": {"r2SCAN": 0.0}, "r2SCAN": {"without_the_guest": {"stacking": "cubic", "neighbours_ang": "4 Si at 2.355"}, "neighbours_ang": "4 Si at 2.412", "move_off_the_site_ang": 0.0, "bader_charge_e": 1.9, "gap_on_a_mesh_that_misses_the_band_edges_eV": 0.85}}, {"height_ang": 14.54, "role": "the reference", "stands_at_eV": 0.0, "r2SCAN": {"without_the_guest": {"stacking": "cubic", "neighbours_ang": "4 Si at 2.355"}, "neighbours_ang": "4 Si at 2.412", "move_off_the_site_ang": 0.0, "bader_charge_e": 1.9, "gap_on_a_mesh_that_misses_the_band_edges_eV": 0.85}}], "clean_fault_r2SCAN": {"energy_mJ_per_m2": 42.3, "expansion_along_the_normal_ang": 0.036, "volume_for_each_site_ang3": 20.15}, "perfect_crystal_r2SCAN": {"space_group": "Fd-3m (227)", "unstrained_cell_to_which_the_indices_refer": {"a_ang": 5.44, "b_ang": 5.44, "c_ang": 5.44, "alpha": 90.0, "beta": 90.0, "gamma": 90.0}, "bulk_modulus_at_fixed_shape_and_sites_GPa": 98, "unstrained_gap_on_its_own_denser_mesh_eV": 0.78}, "structures_r2SCAN": {"about": "The atoms are those nearest the guest, in Å from it, with z along the fault's normal.", "cell_ang": [[11.54, -6.663, 0.0], [0.0, 13.325, 0.0], [0.0, 0.0, 31.444]], "at_a_height_of_-1.18_ang": ["Al 0.000 0.000 0.000", "Si 0.000 0.000 2.412", "Si -1.974 -1.140 -0.798", "Si 1.974 -1.140 -0.798", "Si 0.000 2.280 -0.798", "Si 1.944 -3.338 -0.003", "Si 1.918 3.353 -0.002", "Si 3.863 -0.015 -0.002", "Si -3.863 -0.016 -0.002", "Si -1.918 3.353 -0.002", "Si -1.946 -3.338 -0.002", "Si 1.919 1.108 3.169", "Si 0.000 -2.215 3.168", "Si -1.919 1.108 3.169", "Si -1.939 -1.119 -3.156", "Si 1.938 -1.120 -3.156", "Si -0.001 2.237 -3.156", "Si -0.001 -0.001 -3.920"], "at_the_reference": ["Al 0.000 0.000 0.000", "Si 1.969 1.137 -0.803", "Si 0.000 -2.274 -0.803", "Si -1.969 1.137 -0.804", "Si 0.000 0.000 2.415", "Si 1.920 -1.108 3.161", "Si 0.000 2.217 3.161", "Si 1.944 3.337 -0.012", "Si 3.862 0.016 -0.013", "Si -1.920 -1.108 3.163", "Si -1.917 -3.353 -0.012", "Si 1.917 -3.353 -0.013", "Si -3.862 0.016 -0.013", "Si -1.944 3.337 -0.013", "Si 1.945 1.121 -3.144", "Si 0.001 -2.245 -3.144", "Si -1.944 1.122 -3.144"]}, "run_times": ["r²SCAN relaxation of the perfect crystal, in VASP (2 atoms): 40 s on 16 vCPUs (AMD EPYC).", "r²SCAN relaxation of a fault, with single points of it and of the perfect crystal, in VASP (20 atoms): 206 s on 32 vCPUs (AMD EPYC).", "a search of a guest's sites and forms on the learned potential PET-MAD (240 atoms): 106 s on 16 vCPUs (AMD EPYC).", "r²SCAN runs of the wide cell without a guest, in VASP, 2 runs (240 atoms): 670 to 2,368 s each on 32 vCPUs (AMD EPYC).", "r²SCAN relaxation and single point of a guest at one site, in VASP, 6 runs (240 atoms): 1,695 to 2,572 s each on 32 vCPUs (AMD EPYC).", "HSE06 single points on r²SCAN's structures, in VASP, 4 runs (240 atoms): 1,851 to 9,000 s each on 32 vCPUs (AMD EPYC).", "PBEsol search for the perfect crystal's volume, in VASP (2 atoms): 10 s on 16 vCPUs (Intel Xeon).", "PBEsol single points on r²SCAN's structures, in VASP, 4 runs (240 atoms): 364 to 547 s each on 32 vCPUs (AMD EPYC, Intel Xeon)."]}